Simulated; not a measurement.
{"series": "Local modes of v_Hf–H_i in monoclinic HfO₂, by charge", "what_changes": "the charge", "about": "These values are gathered from the members' own records, and the series may have further members that aren't given here. A pair of members is compared in the methods that have both. The methods disagree on it if two put it in opposite orders, each by more than any stated margin, and it's otherwise too close to tell if one is within that margin. Signs are counted likewise. A percentage is null where the mean size is within the margin. Agreement between methods doesn't show that they're right.", "quantities": [{"quantity": "the harmonic wavenumber of the highest local vibrational mode of the defect's light atoms and their neighbours, in cm⁻¹", "methods_and_checks": ["Plane-wave PAW DFT in VASP, by finite displacements, in cells of 64 to 224 sites. Each method relaxes the defect itself, on one fixed lattice. A mode counts as local only outside the host's phonon bands, so a defect with none may still vibrate faster than one whose mode lies in a gap between them. Another method's value is for the mode that is highest in r²SCAN, though it may not be that method's own highest. It's r²SCAN's value times their ratio, which may be from a smaller cell or fewer k-points. A small v is a vacancy. For modes of H, r²SCAN passed a check against 43 measured lines, mostly stretches, in Si, Ge, III–V and II–VI compounds and oxides. Taking the anharmonic fundamental where one is given, it was 3.3% off on average and 12% at worst, and its changes between defects in one host were 15% off, with the right sign in all 61 that were over 3%. Ten of those stretches have only a harmonic value, which was 5% too high on average. With the same anharmonic shifts, HSE06 was about 4% off (mostly too high), PBEsol 6% (mostly too low) and RPBE 3%."], "members": [{"member": "-3", "note": "In r²SCAN it lies 304% above the host's phonon bands. The light atom with the largest share is H (94%), which is nearest to O at 0.99 Å.", "r²SCAN": 3314.0, "HSE06": 3428.0, "PBEsol": 2939.0, "RPBE": 3084.0}, {"member": "-1", "note": "In r²SCAN it lies 342% above the host's phonon bands. The light atom with the largest share is H (94%), which is nearest to O at 0.97 Å. Its form may be metastable in r²SCAN. Its structure changed much as it was relaxed.", "r²SCAN": 3627.0, "HSE06": 3702.0, "PBEsol": 3474.0, "RPBE": 3545.0}], "agreement": {"margin": 10.0, "all methods": {"on_each_member's_sign": {"agree": 2, "disagree": 0}, "on_each_pair's_order": {"agree": 1, "disagree": 0}}, "HSE06 against r²SCAN": {"on_each_member's_sign": {"agree": 2, "disagree": 0}, "on_each_pair's_order": {"agree": 1, "disagree": 0}, "mean_difference": 94.5, "mean_absolute_difference_as_percent_of_the_mean_size": 2.7, "mean_absolute_difference_in_changes_between_members_as_percent_of_their_mean_size": 12.5}, "PBEsol against r²SCAN": {"on_each_member's_sign": {"agree": 2, "disagree": 0}, "on_each_pair's_order": {"agree": 1, "disagree": 0}, "mean_difference": -264.0, "mean_absolute_difference_as_percent_of_the_mean_size": 7.6, "mean_absolute_difference_in_changes_between_members_as_percent_of_their_mean_size": 70.9}, "RPBE against r²SCAN": {"on_each_member's_sign": {"agree": 2, "disagree": 0}, "on_each_pair's_order": {"agree": 1, "disagree": 0}, "mean_difference": -156.0, "mean_absolute_difference_as_percent_of_the_mean_size": 4.5, "mean_absolute_difference_in_changes_between_members_as_percent_of_their_mean_size": 47.3}}}]}